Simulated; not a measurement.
{"film": "amorphous In–Ga–Zn oxide (In:Ga:Zn = 3:1:1)", "defect": "one Cl in place of an O", "series": "Cl atoms in place of O in amorphous In–Ga–Zn oxide (In:Ga:Zn = 3:1:1), from site to site", "method": "Plane-wave PAW DFT in our DFT code, at the one k-point (¼, ¼, ¼) and at the film's own fixed lattice. r²SCAN found the structures, with the middle of a smooth cutoff at 330 eV in the searches and then at 540 eV. HSE06, DD-PBE0 and HISS are single points at those structures, at 510 eV. DD-PBE0 has 1/ε∞ = 0.26 of exact exchange, by the film's calculated ε∞, and HISS is a double range-separated hybrid. An even number of electrons was relaxed without spin, and then tested for a lower magnetic state in r²SCAN, but not in the hybrids. \"HSE06, relaxed\" is no single point, but has each structure converged again in HSE06. At each charge DFT relaxed starting structures about the site. Where a first round of those gave a form of the wanted sort, with an even number of electrons, a learned potential proposed more. The lowest form of that sort was taken, which needn't be the lowest in the cell. Where hops were searched, it then settled, step by step, into any lower minimum that it reaches with its charge kept, either over less than 0.2 eV or, if that minimum is no hop away, by a way no higher than its lowest hop. The film wasn't annealed about it. At +1 it's the ion Cl⁻ at the chosen O's site, or within 2.5 Å of it. At −1, r²SCAN searched for a form that traps two further electrons on metals, of which one lies within 4.2 Å of that site or of the ion. Where there is none, or the level (+1/−1) lies over the conduction edge, it's a shallow donor as far as this search shows, and any such trap is at most metastable. Its starts had the ion at or beside its site, so that form and level are for an ion that has had no time to diffuse away. Parting into a neutral vacancy and a distant ion is often lower, and is estimated apart, where both were calculated. That adds the vacancy's formation energy to that of the added ion that is its cell's lowest in r²SCAN, with no interaction or barrier. Charge 0 wasn't searched, since all three traps of one electron that we tested gave it to the band in a larger cell. A hop moves the defect by over 1.5 Å, or changes which anions are bonded to each other. It keeps its charge all the way, and in r²SCAN has a barrier back of at least 0.15 eV. Ways on which the charge leaves for a band weren't aimed at, and don't count. A move of under 2.5 Å counts only if the ion both loses a metal and gains one. Changing places with an O was hardly searched. A hop may only cross the void that it's in, and leaving that can take several times as much, so the lowest doesn't show how mobile it is. Its hops were aimed at places between the film's atoms. Most leave its own site vacant, though an O may move in. Those by way of a second vacancy, which may be far lower, weren't searched. A hop's barrier is r²SCAN's highest saddle over the start, with no zero-point energy or correction for images. Where it has several, those within 0.1 eV of that one were tested too, and some lower ones, as where its prefactor is large. Its rate adds the waiting time over any of them that lengthens the wait by a quarter or more in some method. An untested one may still be the slowest. A rate is along that one way, and counts no time in any minimum but the start. A hop's end may fall further. A single hop may be undone, so these aren't the activation energies of diffusion. Climbing-image nudged elastic bands (NEBs) ran towards the likeliest neighbouring minima. A saddle was sought at each hump, and any that converged was relaxed down both sides, until saddles, or NEBs with no hump, joined the two ends, or a few rounds had run. The lowest hops found are given, with each sort of end in turn. Rates are from harmonic transition-state theory with quantum modes and no thermal expansion, times Skodje and Truhlar's tunnelling factor for a parabolic barrier. A prefactor is one saddle's rate divided by exp(−barrier/kT), so it includes the zero-point energy, which the barrier leaves out. Every method's rate has r²SCAN's prefactor, in which any other mode within 15 cm⁻¹ of zero counts as 15. The modes are the whole cell's, at the lower cutoff. Structures and charges are r²SCAN's. A way that was still unjoined after a few rounds of NEBs was dropped, unless those put it under every joined hop, in which case more were run. In, Ga and Zn count as bonded to O, F or N within 2.65, 2.35 and 2.5 Å, and to Cl within 0.35 more. Two anions are bonded within 2.1 Å, or 2.3 with Cl. A metal's count of O leaves out an added O₂. Its bond to O is broken or made if it passes that length by 0.15 Å on both sides.", "film's_making": "The film is modelled by 8 cubic, periodic and stoichiometric cells of 168 atoms, with no surface and no hydrogen of their own. A learned potential cooled each from a melt, at 10 K/ps from 1,900 to 700 K, at no pressure. r²SCAN relaxed the cells to zero pressure, though a cube keeps a shear stress of about 1 GPa, and aged them: it put a vacancy (neutral, and +2) or a proton at each O, or a hydride beside each metal atom, relaxed, undid that and relaxed again, and kept any form that was over 0.04 eV lower with no O–O or metal–metal bond. A wider search can still find lower ones. A sputtered or ALD film isn't made so, and its structure may differ.", "known_errors": "At 14 sites of seven such defects in two compositions, r²SCAN's search was repeated with about twice the starts and paths. Two, of F and Cl in an O's place, found lower starts and hadn't ended. Of the others' 14 lowest barriers, eight stayed within 0.05 eV, and six fell, by 3 to 23%, so a lower hop is often missed. Converged again in cells four times as large, in r²SCAN at the lower cutoff, 13 barriers moved by 0.06 eV (root mean square; 4% of their mean), and one of them by about 20%. Another, which moves 26 atoms, didn't converge there. At the same structures, 94 r²SCAN barriers, none of them O₂'s, differed in VASP by 0.05 eV (root mean square; 4% of their mean), and the oxide ion's by 9%. Against the RPA at the same structures, 131 barriers of F, Cl, N₂ and the oxide ion differed by 8% in r²SCAN, 4% in HSE06, 5% in DD-PBE0 and 14% in HISS (root mean squares, over their mean of 1.3 eV). These defects' prefactors weren't tested, and nor was the harmonic approximation.", "lab_check": "We know of no measured barrier or rate that is surely this defect's, so these values are unchecked.", "cell": {"atoms": "In42 Ga14 Zn14 O98", "side_Å": 12.91, "film's_density_g/cm³": 6.27}, "site": "cell 7, site 113 (In2Ga), an O that was chosen at random, apart from its cell's others", "charges": [{"charge": "+1", "start": {"it_is": "a chloride ion", "its_anions": [{"atom": "Cl", "its_metals_(and_how_many_O_each_has)": "Ga at 2.23 Å (3 O), In at 2.69 Å (5 O)", "Bader_charge_e": -0.61}]}, "search": "36 relaxations at neighbouring places, 30 NEBs and 31 saddles, some of which may be the same", "hops": [{"hop": "Cl moves to another place", "its_move_Å": 1.82, "its_metals": {"kept": "none", "lost": "InGa", "gained": "InZn"}, "from_its_site_at_the_start_and_the_end_Å": [0.5, 1.9], "an_O_ends_within_1_Å_of_where_it_was": false, "saddles_on_the_way": 3, "at_the_highest": "a rearrangement on the way", "film's_change": {"furthest_move": "O by 2.43 Å", "move_over_0.5_Å": "10 O, 1 Cl, 2 Ga and 2 In", "bonds_broken": "6 In–O and 2 Ga–O", "bonds_made": "5 In–O and 4 Ga–O"}, "saddle": {"its_unstable_mode_moves_most": "Ga", "its_anions": [{"atom": "Cl", "its_metals_(and_how_many_O_each_has)": "Ga at 2.28 Å (3 O), In at 2.67 Å (5 O)", "Bader_charge_e": -0.63}], "moving_O's_metals": "Ga at 1.83 Å (3 O), In at 2.14 Å (6 O)", "atoms_within_3.5_Å_of_the_moving_O_xyz": "O 0.00 0.00 0.00; Ga 0.52 1.40 1.05; In 0.70 -0.32 -1.99; Ga -2.63 -0.14 -0.09; In 1.72 -1.93 0.59; O 0.81 -1.27 2.40; O 0.80 -2.46 -1.29; O 2.72 -0.63 -0.95; O -2.34 -1.85 -0.54; O -0.02 1.71 -2.51; O -2.54 1.44 -0.90; O 2.24 1.32 1.76; O 0.20 3.13 0.45; Cl -1.00 1.41 2.75; O -0.98 -0.99 -3.12", "imaginary_wavenumber_cm⁻¹": 119}, "end": {"it_is": "a chloride ion", "its_anions": [{"atom": "Cl", "its_metals_(and_how_many_O_each_has)": "Zn at 2.39 Å (3 O), In at 2.90 Å (5 O)", "Bader_charge_e": -0.67}]}, "end_over_the_start_eV": {"r²SCAN": 0.75, "HSE06": 0.94, "DD-PBE0": 0.96, "HISS": 1.26, "HSE06, relaxed": 0.96}, "barrier_eV": {"r²SCAN": 0.94, "HSE06": 1.11, "DD-PBE0": 1.12, "HISS": 1.32}, "barrier's_range_across_methods": {"eV": 0.38, "percent_of_their_mean": 34}, "repeats": [{"method": "r²SCAN in VASP 6.6.1, with its usual PAW potentials (In_d, Ga_d, Zn, O and Cl), at 600 eV and at the same k-point and structures. Where a filled level lies within 0.5 eV of the conduction edge, the lower of a singlet and a triplet is taken. A charged cell's PBEsol start warns of BRMIX, as it begins from neutral atoms.", "barrier_eV": 0.91}], "zero-point_change_eV": -0.06, "other_saddles_that_slow_it": [{"over_r²SCAN's_highest_eV": {"r²SCAN": -0.06, "HSE06": -0.02, "DD-PBE0": 0.0, "HISS": 0.13}, "imaginary_wavenumber_cm⁻¹": 49, "zero-point_change_eV": -0.1, "prefactor_THz": {"100 °C": 79.0, "250 °C": 52.0, "400 °C": 44.0}}], "rates": {"100 °C": {"prefactor_THz": 200.0, "log10_of_the_rate_per_second": {"r²SCAN": 1.5, "HSE06": -1.1, "DD-PBE0": -1.4, "HISS": -5.8}, "range_in_decades": 7.2}, "250 °C": {"prefactor_THz": 170.0, "log10_of_the_rate_per_second": {"r²SCAN": 4.9, "HSE06": 3.0, "DD-PBE0": 2.8, "HISS": -0.3}, "range_in_decades": 5.2}, "400 °C": {"prefactor_THz": 160.0, "log10_of_the_rate_per_second": {"r²SCAN": 6.8, "HSE06": 5.3, "DD-PBE0": 5.1, "HISS": 2.7}, "range_in_decades": 4.1}}, "notes": ["At the saddle, relaxing in HSE06 led to another structure, with a move of 0.5 Å, so that has no value.", "Its rates count the other saddle given too, while the barrier and the prefactor beside them are those of r²SCAN's highest alone. A height over it is from single points at both saddles, as the search left them, with spin tested only at a narrow gap.", "Much of the cell rearranges on the way, so its barrier and prefactor may depend strongly on the cell's size."]}], "barriers_of_the_other_hops_that_were_found,_in_r²SCAN_at_the_lower_cutoff_eV": [1.56, 3.21], "notes": ["While its hops were searched, it settled 0.80 eV under the first search's lowest form, in r²SCAN, and they start from there.", "r²SCAN's search also met a minimum 0.35 eV under the start, with the defect 2.7 Å away and 9 of the atoms moved by over 0.5 Å."]}], "note_on_the_runs": "A run of rough relaxations has up to four, with the time of all and the steps of the longest.", "run_times": ["rough r²SCAN relaxations of a search, in our DFT code, 10 runs (168 atoms): 398 to 1,147 s each on 4 vCPUs (AMD EPYC, Intel Xeon).", "rough r²SCAN bands, with their saddles and descents, in our DFT code, 30 runs (168 atoms): 402 to 7,154 s each on 4 vCPUs (AMD EPYC, Intel Xeon).", "r²SCAN saddle search and single point, in our DFT code (168 atoms): 354 s on 8 vCPUs (Intel Xeon).", "single points in HSE06, DD-PBE0, HISS, with the search for lower states, in our DFT code, 2 runs (168 atoms): 40 to 45 s each on one H100.", "HSE06 saddle search and single point, in our DFT code (168 atoms): 99 s on one H100.", "r²SCAN relaxation and single point, in our DFT code (168 atoms): 797 s on 8 vCPUs (Intel Xeon).", "HSE06 relaxation and single point, in our DFT code (168 atoms): 50 s on one H100.", "the whole cell's rough r²SCAN force constants, by finite differences, in our DFT code, 3 runs (168 atoms): 192 to 227 s each on one H100.", "single points in r²SCAN, HSE06, DD-PBE0, HISS, with the search for lower states, in our DFT code, 2 runs (168 atoms): 45 to 50 s each on one H100."]}